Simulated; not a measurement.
{"series": "Adsorption of the compounds MMe3 on Si(111), with one CH₃ on each top Si atom", "what_changes": "the central atom M", "about": "These values are gathered from the members' own records, and the series may have further members that aren't given here. A pair of members is compared in the methods that have both. The methods disagree on it if two put it in opposite orders, each by more than any stated margin, and it's otherwise too close to tell if one is within that margin. Signs are counted likewise. A percentage is null where the mean size is within the margin. Agreement between methods doesn't show that they're right.", "quantities": [{"quantity": "adsorption energy, in eV", "methods_and_checks": ["Plane-wave PAW DFT, with one adsorbate in a periodic slab's cell. A learned potential proposed the poses, r²SCAN+rVV10 relaxed the best, and the other functionals took its lowest structure, which they relaxed again on metals and left as it was elsewhere, so another form may be lower in them. Each value is for the lowest structure found in which the adsorbate stays whole, counted from the clean slab and the free adsorbate, and is negative for binding. A member that reacted in every start, or in effect in its lowest structure, is missing. Reactions weren't searched for and no barrier was calculated, so a member with no remark on a lower product may be only metastable too. Members can also differ in their cell, as each one's coverage shows, and unlike surfaces in their slab's thickness and in how fully they're ended."], "members": [{"member": "AlMe3", "note": "0.9 per nm²; no bond to the surface; counted from the monomer, though its vapour can be largely dimers; its class is unchecked against measurements", "r²SCAN+rVV10": -0.46, "rev-vdW-DF2": -0.4, "RPBE-D3": -0.41, "HSE06-D3": -0.49, "ωB97M-V": -0.51}, {"member": "GaMe3", "note": "0.9 per nm²; no bond to the surface; its class is unchecked against measurements", "r²SCAN+rVV10": -0.44, "rev-vdW-DF2": -0.38, "RPBE-D3": -0.39, "HSE06-D3": -0.46, "ωB97M-V": -0.47}, {"member": "InMe3", "note": "0.9 per nm²; no bond to the surface; its class is unchecked against measurements", "r²SCAN+rVV10": -0.49, "rev-vdW-DF2": -0.41, "RPBE-D3": -0.42, "HSE06-D3": -0.52, "ωB97M-V": -0.52}], "agreement": {"margin": 0.05, "all methods": {"on_each_member's_sign": {"agree": 3, "disagree": 0}, "on_each_pair's_order": {"agree": 0, "disagree": 0, "too_close_to_tell": 3}}, "rev-vdW-DF2 against r²SCAN+rVV10": {"on_each_member's_sign": {"agree": 3, "disagree": 0}, "on_each_pair's_order": {"agree": 0, "disagree": 0, "too_close_to_tell": 3}, "mean_difference": 0.0667, "mean_absolute_difference_as_percent_of_the_mean_size": 14.4, "mean_absolute_difference_in_changes_between_members_as_percent_of_their_mean_size": null}, "RPBE-D3 against r²SCAN+rVV10": {"on_each_member's_sign": {"agree": 3, "disagree": 0}, "on_each_pair's_order": {"agree": 0, "disagree": 0, "too_close_to_tell": 3}, "mean_difference": 0.0567, "mean_absolute_difference_as_percent_of_the_mean_size": 12.2, "mean_absolute_difference_in_changes_between_members_as_percent_of_their_mean_size": null}, "HSE06-D3 against r²SCAN+rVV10": {"on_each_member's_sign": {"agree": 3, "disagree": 0}, "on_each_pair's_order": {"agree": 0, "disagree": 0, "too_close_to_tell": 3}, "mean_difference": -0.0267, "mean_absolute_difference_as_percent_of_the_mean_size": 5.8, "mean_absolute_difference_in_changes_between_members_as_percent_of_their_mean_size": null}, "ωB97M-V against r²SCAN+rVV10": {"on_each_member's_sign": {"agree": 3, "disagree": 0}, "on_each_pair's_order": {"agree": 0, "disagree": 0, "too_close_to_tell": 3}, "mean_difference": -0.0367, "mean_absolute_difference_as_percent_of_the_mean_size": 7.9, "mean_absolute_difference_in_changes_between_members_as_percent_of_their_mean_size": null}}}]}